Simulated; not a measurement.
{"material": "Fm-3m BaTe(100) on P2₁/m HfSe₃(001)", "family": "junctions of semiconductors and insulators", "design": {"substrate": "HfSe3", "film": "BaTe", "fit": 1}, "method": "One abrupt interface between two stoichiometric slabs in vacuum, at 0 K, with the film strained to the substrate. Indices are on the axes of each space group's standard setting. Each crystal was relaxed beforehand in r²SCAN+rVV10 in VASP. The learned potential PET-MAD ranked its faces and endings, and with D3 chose the arrangement, and but for magnetic metals and some other magnets set the film's thinning and inner displacements and each slab's far face, which DFT holds as they are. r²SCAN+rVV10 in our DFT code (PAW, 480 eV, dipole correction) relaxed up to 6 Å on each side of the interface, and the same atoms of each slab alone, for up to three pairs of endings. The values are those of the pair with the highest work of separation less the cost of its two cuts, which is the potential's less what the bare slabs gain in DFT. Band edges are those of the unstrained bulk crystals in HSE06, plus any spin–orbit shift from r²SCAN in VASP, lined up by the atoms' potentials in each slab's middle, and followed to the interface along any field there.", "check_against_measurements": {"summary": "The valence offsets were compared with published measurements on 103 pairs, whatever face was measured, and the conduction offsets on 40, many of them derived from measured gaps. They were 0.91 and 0.93 eV off (root mean square). Half of the valence offsets were within 0.38 eV, but 19 missed by over 1 eV, and the worst by 3.9 eV. Sorted afterwards, those with a face that is said to be made neutral by a partly filled plane, or with a warning of a field, did no better than predicting no change, and those with a gap of over 6 eV were about 1.2 eV off. The work and the dipole are unchecked. About a fifth of the library was added after this comparison: most of its magnets, ordered alloys and semimetals, every crystal of over 24 atoms, and those with Pr, Nd or a noble gas.", "properties": {"valence offset": {"bar": "missed, with a mean error in a change of 0.92 eV, against a bar of 0.35 and 1.76 for predicting no change", "least_change_taken_as_resolved": "0.95 eV"}, "conduction offset": {"bar": "missed, with a mean error in a change of 0.70 eV, against a bar of 0.35 and 1.42 for predicting no change", "least_change_taken_as_resolved": "0.95 eV"}}}, "known_limit": "Our DFT code often warns that a k-mesh, which is shifted off Γ, lacks the crystal's symmetry. For 107 bulk crystals with that warning, the HSE06 gaps were within 0.1 eV of VASP's. Its effect on the slabs is untested.", "warnings": ["Nothing tests how far the two crystals would react in time, or whether this interface could be grown. Other faces, endings or oxygen contents can give very different values."], "caution": "Some of these results are doubtful; see the notes after them.", "substrate": {"formula": "HfSe3", "space_group": "P2_1/m", "lattice_lengths_A": [5.377, 3.723, 9.495], "face": "(001)", "cells_in_the_ending": 1, "outer_planes_before_relaxing": "Se₂, Hf at 1.6 Å, Se at 2.6 Å", "on_the_relaxed_bare_face": "each element's outermost atom lies at a depth of 0.0 Å for Se and 1.6 Å for Hf", "hse06_gap_eV": 0.83, "r2scan_rvv10_gap_without_spin_orbit_coupling_eV": 0.45, "spin_orbit_coupling_included": true, "bare_ionisation_energy_eV": 5.65, "bare_electron_affinity_eV": 4.82}, "film": {"formula": "BaTe", "space_group": "Fm-3m", "lattice_lengths_A": [7.02, 7.02, 7.02], "face": "(100)", "cells_in_the_ending": 1, "outer_planes_before_relaxing": "BaTe, BaTe at 3.5 Å", "on_the_relaxed_bare_face": "each element's outermost atom lies at a depth of 0.0 Å for Te and 0.1 Å for Ba", "note": "The lattice lengths are the unstrained crystal's, and the bare levels the strained film's.", "hse06_gap_eV": 2.04, "r2scan_rvv10_gap_without_spin_orbit_coupling_eV": 1.92, "spin_orbit_coupling_included": true, "bare_ionisation_energy_eV": 4.52, "bare_electron_affinity_eV": 2.48}, "fit": "5 cells of BaTe(100) on 6 of HfSe₃(001), with [031] along [100], in 120.1 Å² and 204 atoms; the film is strained by +0.6% and −3.1% in the plane and +0.5% along its normal", "values": {"valence_offset_eV": 0.95, "conduction_offset_eV": 2.16, "work_of_separation_J_per_m2": 0.31, "shortest_distance_across_A": 3.64, "interface_dipole_eV": -0.18, "alignment": "a broken gap (type III), with the lower conduction edge in HfSe₃ and the higher valence edge in BaTe"}, "standard_errors": {"valence_offset_eV": 0.2, "conduction_offset_eV": 0.2, "interface_dipole_eV": 0.2}, "definitions": {"valence_offset_eV": "The film's valence edge less the substrate's.", "conduction_offset_eV": "The film's conduction edge less the substrate's.", "work_of_separation_J_per_m2": "The energy to part the interface into two relaxed slabs, with the film still strained.", "shortest_distance_across_A": "The shortest distance between an atom of the substrate and one of the film.", "interface_dipole_eV": "How far joining raises the film's levels against the substrate's, from where a common vacuum level puts them.", "standard_errors": "Rough allowances for tied endings, a field in a slab, charge in r²SCAN's bands or a semimetal's gap on the k-mesh. They aren't statistical, and leave out the method's own error."}, "search": ["the learned potential PET-MAD, with D3's dispersion, relaxed 32 placings, and has a work of separation of 0.41 J/m² for this one", "HfSe₃ ends, before relaxing and in one cell of its face, in Se₂, Hf at 1.6 Å, Se at 2.6 Å", "BaTe ends, before relaxing and in one cell of its face, in BaTe, BaTe at 3.5 Å"], "other_endings": [], "bonding": "shortest distance across 3.64 Å (Ba–Se, the film's atom first); contacts within 1.17 times their covalent radii and 0.7 Å of both atoms' shortest: Ba–Se 5.0 per nm² at 3.64–3.75 Å", "structure": {"cell_A": [[0.0, 10.753, 0.0], [-11.169, 0.0, 0.0], [0.0, 0.0, 60.48]], "symbols": "Se Se Hf Se Se Hf Se Se Se Se Hf Se Se Hf Se Se Se Se Hf Se Se Hf Se Se Se Se Hf Se Se Hf Se Se Se Se Hf Se Se Hf Se Se Se Se Hf Se Se Hf Se Se Se Se Hf Se Se Hf Se Se Se Se Hf Se Se Hf Se Se Se Se Hf Se Se Hf Se Se Se Se Hf Se Se Hf Se Se Se Se Hf Se Se Hf Se Se Se Se Hf Se Se Hf Se Se Se Se Hf Se Se Hf Se Se Se Se Hf Se Se Hf Se Se Se Se Hf Se Se Hf Se Se Se Se Hf Se Se Hf Se Se Se Se Hf Se Se Hf Se Se Se Se Hf Se Se Hf Se Se Ba Te Ba Te Ba Te Ba Te Ba Te Ba Te Ba Te Ba Te Ba Te Ba Te Ba Te Ba Te Ba Te Ba Te Ba Te Ba Te Ba Te Ba Te Ba Te Ba Te Ba Te Ba Te Ba Te Ba Te Ba Te Ba Te Ba Te Ba Te Ba Te Ba Te", "substrate_atoms": 144, "positions_from_the_learned_potential_A": [[-6.51, 5.16, 7.21], [-6.52, 2.14, 7.23], [-4.66, 0.96, 8.83], [-4.65, 3.65, 9.82], [-6.52, 0.96, 10.8], [-6.52, 3.65, 11.79], [-4.65, 2.45, 13.39], [-4.65, 4.82, 13.42], [-6.52, 1.01, 16.63], [-6.52, 3.38, 16.66], [-4.65, 2.18, 18.26], [-4.65, 4.88, 19.24], [-6.52, 2.18, 20.22], [-6.52, 4.88, 21.2], [-4.65, 3.68, 22.8], [-4.65, 0.67, 22.83], [-6.52, 2.24, 26.04], [-6.52, 4.61, 26.08], [-4.65, 3.42, 27.67], [-4.65, 0.73, 28.65], [-6.52, 3.41, 29.64], [-6.46, 0.74, 30.66], [-4.62, 4.77, 32.21], [-4.62, 2.05, 32.21], [-6.51, 10.54, 7.21], [-6.52, 7.52, 7.23], [-4.66, 6.34, 8.83], [-4.65, 9.03, 9.82], [-6.52, 6.33, 10.8], [-6.52, 9.02, 11.79], [-4.65, 7.83, 13.39], [-4.65, 10.19, 13.42], [-6.52, 6.39, 16.63], [-6.52, 8.75, 16.66], [-4.65, 7.56, 18.26], [-4.65, 10.25, 19.24], [-6.52, 7.56, 20.22], [-6.52, 10.25, 21.2], [-4.65, 9.06, 22.8], [-4.65, 6.05, 22.83], [-6.52, 7.62, 26.04], [-6.52, 9.99, 26.08], [-4.65, 8.79, 27.67], [-4.65, 6.11, 28.66], [-6.52, 8.79, 29.63], [-6.46, 6.1, 30.65], [-4.69, 10.16, 32.2], [-4.68, 7.45, 32.21], [-2.79, 5.16, 7.21], [-2.8, 2.14, 7.23], [-0.93, 0.96, 8.83], [-0.93, 3.65, 9.82], [-2.79, 0.96, 10.8], [-2.79, 3.65, 11.79], [-0.93, 2.45, 13.39], [-0.93, 4.82, 13.42], [-2.79, 1.01, 16.63], [-2.79, 3.38, 16.66], [-0.93, 2.18, 18.26], [-0.93, 4.88, 19.24], [-2.79, 2.18, 20.22], [-2.79, 4.88, 21.2], [-0.93, 3.68, 22.8], [-0.93, 0.67, 22.83], [-2.79, 2.24, 26.04], [-2.79, 4.61, 26.08], [-0.93, 3.42, 27.67], [-0.94, 0.74, 28.68], [-2.78, 3.41, 29.63], [-2.85, 0.72, 30.66], [-0.91, 4.88, 32.11], [-0.93, 1.88, 32.31], [-2.79, 10.54, 7.21], [-2.8, 7.52, 7.23], [-0.93, 6.34, 8.83], [-0.93, 9.03, 9.82], [-2.79, 6.33, 10.8], [-2.79, 9.02, 11.79], [-0.93, 7.83, 13.39], [-0.93, 10.19, 13.42], [-2.79, 6.39, 16.63], [-2.79, 8.75, 16.66], [-0.93, 7.56, 18.26], [-0.93, 10.25, 19.24], [-2.79, 7.56, 20.22], [-2.79, 10.25, 21.2], [-0.93, 9.06, 22.8], [-0.93, 6.05, 22.83], [-2.79, 7.62, 26.04], [-2.79, 9.99, 26.08], [-0.93, 8.79, 27.67], [-0.96, 6.12, 28.65], [-2.79, 8.79, 29.64], [-2.83, 6.11, 30.66], [-0.95, 10.27, 32.22], [-0.91, 7.24, 32.3], [-10.24, 5.16, 7.21], [-10.24, 2.14, 7.23], [-8.38, 0.96, 8.83], [-8.38, 3.65, 9.82], [-10.24, 0.96, 10.8], [-10.24, 3.65, 11.79], [-8.38, 2.45, 13.39], [-8.38, 4.82, 13.42], [-10.24, 1.01, 16.63], [-10.24, 3.38, 16.66], [-8.38, 2.18, 18.26], [-8.38, 4.88, 19.24], [-10.24, 2.18, 20.22], [-10.24, 4.88, 21.2], [-8.38, 3.68, 22.8], [-8.38, 0.67, 22.83], [-10.24, 2.24, 26.04], [-10.24, 4.61, 26.08], [-8.38, 3.42, 27.67], [-8.36, 0.72, 28.68], [-10.23, 3.4, 29.64], [-10.24, 0.73, 30.62], [-8.38, 4.97, 32.29], [-8.36, 1.93, 32.23], [-10.24, 10.54, 7.21], [-10.24, 7.52, 7.23], [-8.38, 6.34, 8.83], [-8.38, 9.03, 9.82], [-10.24, 6.33, 10.8], [-10.24, 9.02, 11.79], [-8.38, 7.83, 13.39], [-8.38, 10.19, 13.42], [-10.24, 6.39, 16.63], [-10.24, 8.75, 16.66], [-8.38, 7.56, 18.26], [-8.38, 10.25, 19.24], [-10.24, 7.56, 20.22], [-10.24, 10.25, 21.2], [-8.38, 9.06, 22.8], [-8.38, 6.05, 22.83], [-10.24, 7.62, 26.04], [-10.24, 9.99, 26.08], [-8.38, 8.79, 27.67], [-8.35, 6.09, 28.65], [-10.24, 8.8, 29.64], [-10.24, 6.1, 30.57], [-8.38, 10.32, 32.31], [-8.39, 7.32, 32.11], [-3.59, 9.42, 53.19], [-6.94, 10.5, 53.27], [-6.94, 10.5, 49.78], [-3.59, 9.42, 49.75], [-3.6, 9.42, 46.24], [-6.95, 10.5, 46.24], [-6.95, 10.5, 42.72], [-3.6, 9.42, 42.72], [-3.6, 9.41, 39.16], [-6.94, 10.5, 39.21], [-6.92, 10.5, 35.54], [-3.55, 9.4, 35.76], [-10.29, 0.82, 53.19], [-2.47, 1.89, 53.27], [-2.48, 1.89, 49.78], [-10.3, 0.82, 49.75], [-10.3, 0.82, 46.24], [-2.48, 1.89, 46.24], [-2.48, 1.89, 42.72], [-10.3, 0.82, 42.72], [-10.3, 0.82, 39.17], [-2.48, 1.89, 39.21], [-2.51, 1.89, 35.53], [-10.29, 0.81, 35.78], [-1.36, 5.12, 53.19], [-4.71, 6.19, 53.27], [-4.71, 6.2, 49.78], [-1.36, 5.12, 49.75], [-1.36, 5.12, 46.24], [-4.72, 6.2, 46.24], [-4.72, 6.2, 42.72], [-1.36, 5.12, 42.72], [-1.38, 5.11, 39.18], [-4.71, 6.19, 39.22], [-4.71, 6.19, 35.51], [-1.38, 5.1, 35.8], [-8.06, 7.27, 53.19], [-0.24, 8.34, 53.27], [-0.24, 8.35, 49.78], [-8.06, 7.27, 49.75], [-8.07, 7.27, 46.24], [-0.25, 8.35, 46.24], [-0.25, 8.35, 42.72], [-8.07, 7.27, 42.72], [-8.05, 7.27, 39.18], [-0.24, 8.34, 39.24], [-0.24, 8.35, 35.64], [-8.05, 7.28, 35.79], [-5.83, 2.97, 53.19], [-9.17, 4.04, 53.27], [-9.18, 4.04, 49.78], [-5.83, 2.97, 49.75], [-5.83, 2.97, 46.24], [-9.18, 4.04, 46.24], [-9.18, 4.04, 42.72], [-5.83, 2.97, 42.72], [-5.82, 2.97, 39.16], [-9.18, 4.05, 39.23], [-9.19, 4.03, 35.64], [-5.87, 2.98, 35.76]], "relaxed_positions_A": [[-6.51, 5.16, 7.21], [-6.52, 2.14, 7.23], [-4.66, 0.96, 8.83], [-4.65, 3.65, 9.82], [-6.52, 0.96, 10.8], [-6.52, 3.65, 11.79], [-4.65, 2.45, 13.39], [-4.65, 4.82, 13.42], [-6.52, 1.01, 16.63], [-6.52, 3.38, 16.66], [-4.65, 2.18, 18.26], [-4.65, 4.88, 19.24], [-6.52, 2.18, 20.22], [-6.52, 4.88, 21.2], [-4.65, 3.68, 22.8], [-4.65, 0.67, 22.83], [-6.52, 2.24, 26.04], [-6.52, 4.61, 26.08], [-4.65, 3.42, 27.67], [-4.65, 0.73, 28.65], [-6.52, 3.42, 29.65], [-6.5, 0.74, 30.63], [-4.64, 4.88, 32.23], [-4.63, 1.93, 32.24], [-6.51, 10.54, 7.21], [-6.52, 7.52, 7.23], [-4.66, 6.34, 8.83], [-4.65, 9.03, 9.82], [-6.52, 6.33, 10.8], [-6.52, 9.02, 11.79], [-4.65, 7.83, 13.39], [-4.65, 10.19, 13.42], [-6.52, 6.39, 16.63], [-6.52, 8.75, 16.66], [-4.65, 7.56, 18.26], [-4.65, 10.25, 19.24], [-6.52, 7.56, 20.22], [-6.52, 10.25, 21.2], [-4.65, 9.06, 22.8], [-4.65, 6.05, 22.83], [-6.52, 7.62, 26.04], [-6.52, 9.99, 26.08], [-4.65, 8.79, 27.67], [-4.65, 6.11, 28.66], [-6.52, 8.79, 29.64], [-6.51, 6.1, 30.62], [-4.68, 10.26, 32.2], [-4.67, 7.31, 32.26], [-2.79, 5.16, 7.21], [-2.8, 2.14, 7.23], [-0.93, 0.96, 8.83], [-0.93, 3.65, 9.82], [-2.79, 0.96, 10.8], [-2.79, 3.65, 11.79], [-0.93, 2.45, 13.39], [-0.93, 4.82, 13.42], [-2.79, 1.01, 16.63], [-2.79, 3.38, 16.66], [-0.93, 2.18, 18.26], [-0.93, 4.88, 19.24], [-2.79, 2.18, 20.22], [-2.79, 4.88, 21.2], [-0.93, 3.68, 22.8], [-0.93, 0.67, 22.83], [-2.79, 2.24, 26.04], [-2.79, 4.61, 26.08], [-0.93, 3.42, 27.67], [-0.93, 0.73, 28.67], [-2.79, 3.41, 29.64], [-2.81, 0.72, 30.63], [-0.92, 4.87, 32.12], [-0.93, 1.88, 32.31], [-2.79, 10.54, 7.21], [-2.8, 7.52, 7.23], [-0.93, 6.34, 8.83], [-0.93, 9.03, 9.82], [-2.79, 6.33, 10.8], [-2.79, 9.02, 11.79], [-0.93, 7.83, 13.39], [-0.93, 10.19, 13.42], [-2.79, 6.39, 16.63], [-2.79, 8.75, 16.66], [-0.93, 7.56, 18.26], [-0.93, 10.25, 19.24], [-2.79, 7.56, 20.22], [-2.79, 10.25, 21.2], [-0.93, 9.06, 22.8], [-0.93, 6.05, 22.83], [-2.79, 7.62, 26.04], [-2.79, 9.99, 26.08], [-0.93, 8.79, 27.67], [-0.94, 6.12, 28.64], [-2.79, 8.79, 29.64], [-2.79, 6.11, 30.62], [-0.94, 10.26, 32.22], [-0.93, 7.23, 32.31], [-10.24, 5.16, 7.21], [-10.24, 2.14, 7.23], [-8.38, 0.96, 8.83], [-8.38, 3.65, 9.82], [-10.24, 0.96, 10.8], [-10.24, 3.65, 11.79], [-8.38, 2.45, 13.39], [-8.38, 4.82, 13.42], [-10.24, 1.01, 16.63], [-10.24, 3.38, 16.66], [-8.38, 2.18, 18.26], [-8.38, 4.88, 19.24], [-10.24, 2.18, 20.22], [-10.24, 4.88, 21.2], [-8.38, 3.68, 22.8], [-8.38, 0.67, 22.83], [-10.24, 2.24, 26.04], [-10.24, 4.61, 26.08], [-8.38, 3.42, 27.67], [-8.38, 0.72, 28.67], [-10.24, 3.41, 29.64], [-10.24, 0.73, 30.63], [-8.38, 4.98, 32.32], [-8.37, 1.95, 32.21], [-10.24, 10.54, 7.21], [-10.24, 7.52, 7.23], [-8.38, 6.34, 8.83], [-8.38, 9.03, 9.82], [-10.24, 6.33, 10.8], [-10.24, 9.02, 11.79], [-8.38, 7.83, 13.39], [-8.38, 10.19, 13.42], [-10.24, 6.39, 16.63], [-10.24, 8.75, 16.66], [-8.38, 7.56, 18.26], [-8.38, 10.25, 19.24], [-10.24, 7.56, 20.22], [-10.24, 10.25, 21.2], [-8.38, 9.06, 22.8], [-8.38, 6.05, 22.83], [-10.24, 7.62, 26.04], [-10.24, 9.99, 26.08], [-8.38, 8.79, 27.67], [-8.37, 6.09, 28.64], [-10.24, 8.8, 29.64], [-10.24, 6.11, 30.6], [-8.38, 10.33, 32.32], [-8.38, 7.34, 32.11], [-3.59, 9.41, 53.22], [-6.94, 10.49, 53.31], [-6.95, 10.49, 49.81], [-3.6, 9.41, 49.79], [-3.6, 9.41, 46.28], [-6.95, 10.49, 46.28], [-6.95, 10.49, 42.75], [-3.6, 9.41, 42.75], [-3.6, 9.41, 39.23], [-6.95, 10.49, 39.22], [-6.96, 10.49, 35.72], [-3.59, 9.41, 35.75], [-10.3, 0.81, 53.22], [-2.48, 1.88, 53.31], [-2.48, 1.89, 49.81], [-10.3, 0.81, 49.79], [-10.3, 0.81, 46.28], [-2.48, 1.89, 46.28], [-2.48, 1.89, 42.75], [-10.3, 0.81, 42.75], [-10.3, 0.81, 39.24], [-2.49, 1.88, 39.22], [-2.49, 1.89, 35.72], [-10.3, 0.81, 35.78], [-1.36, 5.11, 53.22], [-4.71, 6.19, 53.31], [-4.71, 6.19, 49.81], [-1.36, 5.11, 49.79], [-1.37, 5.11, 46.28], [-4.72, 6.19, 46.28], [-4.72, 6.19, 42.75], [-1.37, 5.11, 42.75], [-1.37, 5.11, 39.24], [-4.72, 6.19, 39.22], [-4.72, 6.18, 35.72], [-1.38, 5.11, 35.78], [-8.06, 7.26, 53.22], [-0.24, 8.34, 53.31], [-0.25, 8.34, 49.81], [-8.06, 7.26, 49.79], [-8.07, 7.26, 46.28], [-0.25, 8.34, 46.28], [-0.25, 8.34, 42.75], [-8.07, 7.26, 42.75], [-8.07, 7.26, 39.24], [-0.25, 8.33, 39.23], [-0.25, 8.35, 35.73], [-8.07, 7.26, 35.77], [-5.83, 2.96, 53.22], [-9.18, 4.03, 53.31], [-9.18, 4.04, 49.81], [-5.83, 2.96, 49.79], [-5.84, 2.96, 46.28], [-9.19, 4.04, 46.28], [-9.19, 4.04, 42.75], [-5.84, 2.96, 42.75], [-5.84, 2.96, 39.23], [-9.19, 4.04, 39.23], [-9.19, 4.02, 35.74], [-5.86, 2.96, 35.76]], "largest_force_eV_per_A": 0.168}, "notes_on_the_results": {"warnings": ["In r²SCAN's narrower gaps the two crystals' bands overlap, so charge that passes between them may make the offsets too small."]}, "run_times": ["structure search with the learned potential PET-MAD and D3 (204 atoms): 196 s on 16 vCPUs (Intel Xeon).", "r²SCAN+rVV10 potentials and edges of a bulk crystal in our DFT code, 2 runs (2 to 8 atoms): 6 to 9 s each on 16 vCPUs (AMD EPYC).", "HSE06 band edges of a bulk crystal in our DFT code, 2 runs (2 to 8 atoms): 9 to 15 s each on 16 vCPUs (AMD EPYC).", "r²SCAN+rVV10 relaxation of a slab in our DFT code, 4 runs (60 to 204 atoms): 53 to 4,356 s each on 16 vCPUs (Intel Xeon).", "r²SCAN+rVV10 single point of a slab in our DFT code, 3 runs (60 to 204 atoms): 53 to 683 s each on 16 vCPUs (Intel Xeon)."]}